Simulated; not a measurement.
{"title": "Ordered monolayers of R–SiMe₂(NMe₂) (R = octadecyl) on Si(111), with one OH on each top Si atom", "method": "Plane-wave PAW DFT in VASP 6.6.1, at 0 K with no vibrations. rev-vdW-DF2 relaxed the structures, and r²SCAN+rVV10, optB88-vdW and BEEF-vdW are single points on those. The three vdW-DFs use VASP's recommended PAW datasets at 500 eV, and r²SCAN+rVV10 harder ones at 600 eV. The single points have real-space projectors, a dipole correction and on a metal a finer mesh of k-points than the relaxations. Smearing is Gaussian, of 0.15 eV on a metal and otherwise 0.03, and energies are extrapolated to none. At each density, rigid molecules with extended chains were packed from random starts, the learned potential PET-MAD-S with D3 relaxed and varied the best of those, and DFT relaxed the lowest few. The free molecule is the lowest of up to four conformers, with its chain extended.", "known_errors": "This kind of calculation missed our marks against measured monolayers, each of which was compared at its measured density, or else at the one with the lowest energy per molecule. For 33 layers the change of work function was off by 0.5 to 0.6 eV (69 to 87%, by the functional), mostly too negative, which is about as poor as guessing one value. Only 8 of those were measured from a clean face, and there rev-vdW-DF2 was off by 0.4 eV (56%). The tilts of 22 were off by 23° (109%), mostly too large. The thicknesses of 13 were off by 18%, and the densities of 18 by 19%, both mostly too small. The energies are unchecked. A second, harder search of 55 random layers found a packing over 0.1 eV lower for 3 of them, by up to 0.3 eV (16%). It moved their changes of work function, which depend strongly on the packing, by about 0.14 eV (12%) on average, and by up to 1.6 eV. Finer k-points moved 16 layers' energies by at most 0.02 eV (0.3% on average). The layer is a perfect crystal with at most three molecules in its cell, on a flat face. So small a cell can space the heads unevenly, which overstates a layer's crowding. A real layer has disordered chains, domains and pinholes, and may rebuild the face, as thiolates do on Cu, Ag and Au by binding adatoms. The search started from the stated form of the head, with acidic protons free to move, so another form may be lower. No barrier to forming the layer, or to its falling apart, was calculated. The energies leave out the entropy that a gas loses on binding, and any solvent, so they don't by themselves say which density forms. ", "face": {"name": "Si(111), with one OH on each top Si atom", "made": "The slab was cut from the bulk crystal, with 3 bilayers and an H-capped back. The lowest bilayer and its H are held. The best arrangements from annealing with the learned potential PET-MAD-S were at most 0.01 eV lower in DFT. It keeps the lattice constants of r²SCAN+rVV10, and was relaxed again in each layer's own cell.", "caveat": "The full, ordered layer is an idealised ending."}, "molecule": {"formula": "C₂₂H₄₉NSi", "smiles": "CN(C)[Si](C)(C)CCCCCCCCCCCCCCCCCC", "R": "octadecyl"}, "equation": "O–H* + R–SiMe₂(NMe₂) → O–SiMe₂R* + HNMe₂", "notation": "* marks what is on the face, and a negative energy is downhill from the clean face and the gas. A tilt is from the face's normal, and the thickness runs from the clean face's highest atom to each molecule's highest, both other than H, and is averaged over the cell's molecules. The change of work function is that of the vacuum level over the face, against that under the slab. It leaves out band bending.", "layers": [{"molecules_per_nm²": 3.13, "area_per_molecule_Å²": 32.0, "molecules_in_the_cell": 2, "k_points": "2×3", "energy_of_the_equation_per_molecule_eV": {"rev-vdW-DF2": -1.72, "r²SCAN+rVV10": -1.78, "optB88-vdW": -2.45, "BEEF-vdW": -1.19}, "energy_per_area_in_rev-vdW-DF2_eV_per_nm²": -5.4, "change_of_work_function_eV": {"rev-vdW-DF2": -0.3, "r²SCAN+rVV10": -0.26, "optB88-vdW": -0.3, "BEEF-vdW": -0.33}, "tilt_of_each_tail_degrees": [55, 57], "thickness_Å": 15.2, "gauche_bonds_within_the_cell's_tails": 0, "each_molecule's_bonds_to_the_face_Å": ["Si–O 1.67", "Si–O 1.70"], "packings_relaxed_with_the_potential": 80, "DFT's_other_packings_above_it_eV_per_molecule": [0.03, 0.06]}, {"molecules_per_nm²": 2.61, "area_per_molecule_Å²": 38.4, "molecules_in_the_cell": 1, "k_points": "3×3", "energy_of_the_equation_per_molecule_eV": {"rev-vdW-DF2": -2.08, "r²SCAN+rVV10": -2.13, "optB88-vdW": -2.8, "BEEF-vdW": -1.68}, "energy_per_area_in_rev-vdW-DF2_eV_per_nm²": -5.4, "change_of_work_function_eV": {"rev-vdW-DF2": -0.19, "r²SCAN+rVV10": -0.16, "optB88-vdW": -0.19, "BEEF-vdW": -0.22}, "tilt_of_each_tail_degrees": [62], "thickness_Å": 13.4, "gauche_bonds_within_the_cell's_tails": 0, "each_molecule's_bonds_to_the_face_Å": ["Si–O 1.68"], "packings_relaxed_with_the_potential": 80, "DFT's_other_packings_above_it_eV_per_molecule": [0.06, 0.06]}, {"molecules_per_nm²": 2.23, "area_per_molecule_Å²": 44.8, "molecules_in_the_cell": 2, "k_points": "1×3", "energy_of_the_equation_per_molecule_eV": {"rev-vdW-DF2": -2.04, "r²SCAN+rVV10": -2.03, "optB88-vdW": -2.74, "BEEF-vdW": -1.72}, "energy_per_area_in_rev-vdW-DF2_eV_per_nm²": -4.5, "change_of_work_function_eV": {"rev-vdW-DF2": -0.31, "r²SCAN+rVV10": -0.28, "optB88-vdW": -0.31, "BEEF-vdW": -0.33}, "tilt_of_each_tail_degrees": [66, 66], "thickness_Å": 11.8, "gauche_bonds_within_the_cell's_tails": 0, "each_molecule's_bonds_to_the_face_Å": ["Si–O 1.67", "Si–O 1.66"], "packings_relaxed_with_the_potential": 80, "DFT's_other_packings_above_it_eV_per_molecule": [0.03, 0.05]}], "between_the_densities": {"molecules_per_nm²_with_the_lowest_energy_per_molecule": {"rev-vdW-DF2": 2.61, "r²SCAN+rVV10": 2.61, "optB88-vdW": 2.61, "BEEF-vdW": 2.23}, "one_density_is_within_0.05_eV_of_the_lowest_in_every_method": true, "energy_of_each_added_molecule_eV": {"from 2.23 to 2.61 per nm²": {"rev-vdW-DF2": -2.3, "r²SCAN+rVV10": -2.7, "optB88-vdW": -3.2, "BEEF-vdW": -1.4}, "from 2.61 to 3.13 per nm²": {"rev-vdW-DF2": 0.1, "r²SCAN+rVV10": 0.0, "optB88-vdW": -0.7, "BEEF-vdW": 1.3}}, "note": "An added molecule's energy is a small difference between two layers, which magnifies their errors several times."}, "structure_of_one_layer": {"molecules_per_nm²": 2.61, "cell_Å": [[-5.766, 3.329, 0.0], [-5.766, -3.329, 0.0], [0.0, 0.0, 60.0]], "atoms_Å": ["Si -5.77 1.11 2.50 held", "H -5.77 1.11 1.00 held", "Si -7.69 0.00 3.28 held", "Si -3.87 -0.01 5.63", "Si -5.75 -1.12 6.53", "Si -7.69 2.22 8.68", "Si -9.51 1.07 9.63", "O -9.10 0.91 11.24", "Si -1.92 1.11 2.50 held", "H -1.92 1.11 1.00 held", "Si -3.84 0.00 3.28 held", "Si -5.76 -3.31 5.63", "Si -7.69 2.22 6.36", "Si -3.85 2.23 8.73", "Si -5.78 1.17 9.55", "O -5.84 1.44 11.22", "H -6.75 1.55 11.56", "Si -3.84 -2.22 2.50 held", "H -3.84 -2.22 1.00 held", "Si 0.00 0.00 3.28 held", "Si -7.66 -0.02 5.64", "Si -9.61 -1.11 6.39", "Si -5.74 -1.12 8.96", "Si -1.98 1.07 9.53", "O -2.24 0.87 11.19", "H -8.43 -1.71 11.64", "Si -3.76 -2.27 12.86", "C -5.44 -1.47 12.93", "C -2.42 -1.30 13.74", "C -3.80 -3.98 13.64", "C -4.55 -4.05 14.98", "C -4.60 -5.47 15.54", "C -5.67 -5.73 16.60", "C -5.83 -7.22 16.90", "C -6.99 -7.57 17.83", "C -7.15 -9.08 18.02", "C -8.28 -9.47 18.97", "C -8.43 -10.98 19.15", "C -9.56 -11.37 20.10", "C -9.71 -12.88 20.28", "C -10.84 -13.26 21.24", "C -11.00 -14.76 21.43", "C -12.12 -15.14 22.40", "C -12.26 -16.64 22.61", "C -13.38 -17.03 23.58", "C -13.53 -18.54 23.74", "C -14.65 -18.94 24.70", "H -6.16 -2.09 12.36", "H -5.43 -0.46 12.48", "H -5.81 -1.39 13.96", "H -1.45 -1.83 13.70", "H -2.68 -1.20 14.81", "H -2.28 -0.29 13.33", "H -2.76 -4.34 13.78", "H -4.30 -4.68 12.93", "H -4.09 -3.36 15.72", "H -5.59 -3.69 14.84", "H -4.80 -6.15 14.69", "H -3.61 -5.76 15.92", "H -5.45 -5.17 17.53", "H -6.64 -5.33 16.24", "H -4.89 -7.62 17.33", "H -5.98 -7.76 15.95", "H -6.85 -7.08 18.82", "H -7.93 -7.15 17.42", "H -7.31 -9.55 17.03", "H -6.19 -9.50 18.40", "H -9.24 -9.05 18.59", "H -8.12 -9.00 19.96", "H -7.47 -11.40 19.52", "H -8.60 -11.45 18.16", "H -10.51 -10.94 19.73", "H -9.38 -10.90 21.09", "H -9.89 -13.35 19.29", "H -8.76 -13.30 20.65", "H -11.79 -12.83 20.87", "H -10.66 -12.78 22.22", "H -10.04 -15.19 21.79", "H -11.19 -15.24 20.45", "H -11.94 -14.65 23.38", "H -13.08 -14.72 22.03", "H -12.44 -17.13 21.63", "H -11.30 -17.05 22.98", "H -13.19 -16.57 24.57", "H -14.34 -16.60 23.22", "H -12.57 -18.96 24.09", "H -13.71 -18.99 22.75", "H -14.75 -20.04 24.77", "H -15.62 -18.54 24.37", "H -14.46 -18.56 25.71"]}, "run_times": ["rev-vdW-DF2 relaxation of a molecule in VASP, with the learned potential PET-MAD-S choosing the steps, 4 runs (73 atoms): 922 to 1,133 s each on 32 vCPUs (AMD EPYC, Intel Xeon).", "single points of a molecule in VASP, in rev-vdW-DF2, optB88-vdW, BEEF-vdW (73 atoms): 814 s on 32 vCPUs (AMD EPYC).", "single points of a molecule in VASP, in r²SCAN+rVV10 (73 atoms): 543 s on 32 vCPUs (AMD EPYC).", "rev-vdW-DF2 relaxation of a molecule in VASP, with the learned potential PET-MAD-S choosing the steps (10 atoms): 458 s on 8 vCPUs (AMD EPYC).", "single points of a molecule in VASP, in rev-vdW-DF2, optB88-vdW, BEEF-vdW (10 atoms): 708 s on 8 vCPUs (AMD EPYC).", "single points of a molecule in VASP, in r²SCAN+rVV10 (10 atoms): 599 s on 8 vCPUs (AMD EPYC).", "search over packings with the learned potential PET-MAD-S and D3, 2 runs (171 to 189 atoms): 1,741 to 1,878 s each on 32 vCPUs (Intel Xeon).", "rev-vdW-DF2 relaxation in VASP, with the learned potential PET-MAD-S choosing the steps, 11 runs (63 to 189 atoms): 372 to 2,243 s each on 32 vCPUs (AMD EPYC, Intel Xeon).", "rev-vdW-DF2 relaxation in VASP, with the learned potential PET-MAD-S choosing the steps, 4 runs (27 to 45 atoms): 298 to 992 s each on 16 vCPUs (AMD EPYC, Intel Xeon).", "single points in VASP, in rev-vdW-DF2, optB88-vdW, BEEF-vdW, 4 runs (63 to 189 atoms): 384 to 2,564 s each on 32 vCPUs (AMD EPYC, Intel Xeon).", "single points in VASP, in r²SCAN+rVV10, 6 runs (27 to 189 atoms): 351 to 1,558 s each on 32 vCPUs (AMD EPYC, Intel Xeon).", "single points in VASP, in rev-vdW-DF2, with spin, 3 runs (90 to 189 atoms): 1,123 to 1,532 s each on 32 vCPUs (AMD EPYC, Intel Xeon).", "single points in VASP, in rev-vdW-DF2, optB88-vdW, BEEF-vdW, 2 runs (27 to 45 atoms): 370 to 593 s each on 16 vCPUs (Intel Xeon).", "search over packings with the learned potential PET-MAD-S and D3 (90 atoms): 523 s on 16 vCPUs (Intel Xeon)."]}